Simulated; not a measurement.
{"reaction": "Ga(CH3)3 + TiCl4 → Ga(CH3)2Cl + Ti(CH3)Cl3", "what": "Exchange of ligands in the gas: CH3 on Ga changes places with Cl on the Ti of TiCl4.", "about": "One reaction of two uncharged molecules in the gas. The first is a precursor for atomic layer or chemical vapour deposition, a fragment of one or the product of its earlier exchanges, and the other a co-reactant, etchant, by-product or radical that it may meet. Such reactions run where doses overlap, and are only analogues of those on a surface. The reaction was listed by rule, so the same pair may react faster in another way, and its molecules may never have been made. Each is taken as a monomer, though some, such as BH3 and many of Al's, dimerise. Formulas show which atoms are joined, and no multiple bonds.", "method": {"program": "PySCF 2.15.1, in Gaussian basis sets with density fitting. Elements beyond Kr have scalar-relativistic core potentials, and lighter ones no relativity.", "search": "The learned potential OrbMol-v2 searched each molecule's shapes, conformers and spins. It sought the path from random guesses with the bonds half made, and by drawing the free molecules together, and followed each saddle down on both sides. Isomers of one complex are taken to interconvert freely.", "structures": "The lowest few forms of each molecule and the lowest path's saddles were relaxed in ωB97X-D3(BJ), in def2-TZVP with def2-SVP on C and H. So were that path's intermediates, and the reactants' complex and the deepest one where the potential binds them by over 34 kJ/mol, in one whole spin. That functional also gave the harmonic vibrations (by finite differences), the dipoles, the Mayer bond orders and the Hirshfeld charges, whose free atoms are spherical, spin-restricted Hartree–Fock ones.", "energies": "Single points on those structures in def2-TZVPD, with no counterpoise correction. ωB97M-V is the main method, and each molecule has the spin that is lowest in it. Open shells are unrestricted, and so is a singlet saddle, pair's complex or molecule with a partly filled d shell, where ωB97X-D3(BJ) finds that lower. Those states were tested for stability only in that functional, from which the others start. The d⁰ molecules of Cr, Ru and Os were tested too, unless a doubt says otherwise, but are taken as open shells only where all four functionals prefer that by 8 kJ/mol or more, since exact exchange favours it. Other singlet molecules are restricted and untested. r²SCAN has no exact exchange, and usually puts barriers too low. Spin–orbit coupling is left out, but for the levels of free O, OH and halogen atoms, which are from separate first-order PBE0 runs in our DFT code.", "CCSD(T)": "On restricted Hartree–Fock orbitals with a frozen core, in def2-TZVPP, plus MP2's change on going to def2-QZVPP. It isn't extrapolated to a complete basis. Transition metals' outer s and p shells, and the d shells of Ga to Br and In to I, are correlated in these valence bases with no counterpoise correction, which overbinds their saddles and complexes (by up to 26 kJ/mol, or 39%, in a few tests in MP2).", "thermal_terms": "Ideal gases at 1 bar, of rigid rotors with unscaled harmonic vibrations, each in one conformer. The entropy of modes under about 100 cm⁻¹ is damped by Grimme's formula. All the methods share these terms.", "rates": "Transition-state theory from the free reactants over each saddle, with Eckart's tunnelling. That is in series with their meeting, as hard spheres 5 Å across, and with the products' parting, by detailed balance with such a meeting (or for a single product, with its falling apart at kT/h). They're forward rates, in the limit of high pressure, with any complex in a steady state. An error of 10 kJ/mol changes one eightfold at 300 °C. The shared entropies' error can be tenfold too, and isn't in the spread."}, "known_errors": ["Against measurements on small molecules, ωB97M-V missed three of our five marks. Its reaction enthalpies are off by 7 kJ/mol on average (8%) in 27 cases with no transition metal, which passed, and by 20 (24%) in 14 with one, which missed. Its 16 rates of abstraction are off threefold on average, which passed. Its 12 other rates are off twentyfold, and their changes between like cases by 106%, which missed. The worst are its only two of transition metals: Ti(NMe2)4 with NH3 is ten million times too slow, for no known reason, and Fe(CO)4 with H2, which changes spin, 20,000 times too fast. Its 20 activation energies are off by 7 kJ/mol (42%), which missed. In that order CCSD(T), which lacks that Ti case, is off by 6%, 16%, elevenfold, eightfold and 21%. Four more cases have no calculated rate. Nearly all the rates are of silanes and germanes, and none is of Mo, W, Ru, Rh or Ir, nor of an exchange between centres, a silylation, an addition to an oxo or a transfer of O.", "In 47 random cases with a rate, most of them small, a separate search from other random starts gave one over ten times higher in 1 (2%), by 300,000 times, and over ten times lower in 2.", "DFT refines only the potential's lowest saddle for a stage, unless that fails. "], "molecules": {"Ga(CH3)3": {"spin": "singlet", "reacting_bonds": ["Ga–C 1.97 Å, order 1.03"], "charges_e": ["Ga +0.52"], "dipole_D": 0.0, "symmetry_number": 6}, "TiCl4": {"spin": "singlet", "reacting_bonds": ["Ti–Cl 2.16 Å, order 1.20"], "dipole_D": 0.0, "symmetry_number": 12}, "Ga(CH3)2Cl": {"spin": "singlet", "reacting_bonds": ["Ga–Cl 2.17 Å, order 1.04"], "charges_e": ["Ga +0.53"], "dipole_D": 2.94, "symmetry_number": 2}, "Ti(CH3)Cl3": {"spin": "singlet", "reacting_bonds": ["Ti–C 2.01 Å, order 1.20"], "dipole_D": 1.74, "symmetry_number": 3}}, "reaction_enthalpy_at_298_K_kJ_mol": {"ωB97M-V": -3.5, "PW6B95-D3(BJ)": 3.3, "PBE0-D3(BJ)": 4.2, "r²SCAN-D4": 10.5, "CCSD(T)": 8.5, "range": "14.0 kJ/mol, of values near zero", "signs": "differ"}, "of_which_zero_point_kJ_mol": -0.6, "reaction_entropy_at_298_K_J_mol_K": 15.8, "ωB97M-V_reaction_free_energy_at_1_bar_kJ_mol": {"100 °C": -9.7, "200 °C": -11.9, "300 °C": -14.1, "400 °C": -16.5}, "paths": [{"whole_spin": "singlet", "tries": 128, "path": "The lowest found. A lower one may exist.", "stages": [{"saddle_between": "the reactants' complex and an intermediate with both the old and the new bonds, by descents on the potential, whose saddle is like this one", "imaginary_mode_cm-1": "25i", "enthalpy_over_the_free_reactants_at_298_K_kJ_mol": {"ωB97M-V": 6.7, "PW6B95-D3(BJ)": -7.5, "PBE0-D3(BJ)": -1.0, "r²SCAN-D4": 0.3, "range": "14.2 kJ/mol, of values near zero", "signs": "differ"}, "of_which_zero_point_kJ_mol": 9.0, "entropy_at_298_K_J_mol_K": -197.0, "parting": ["Ga–C 2.02 Å, order 0.76", "Ti–Cl 2.40 Å, order 0.72"], "forming": ["Ga–Cl 2.38 Å, order 0.45", "Ti–C 2.60 Å, order 0.37"], "other_bonds_between_the_two": ["Ga–Ti 2.68 Å, order 0.23", "C–Ti 2.66 Å, order 0.33"], "charge_on_the_first_reactants_atoms_e": 0.12, "structure_Å": "Ga 0.00 0.00 0.00; C 0.16 -1.96 0.49; H 0.91 -2.74 0.27; H -0.77 -2.34 0.05; H 0.08 -1.94 1.59; C -1.76 0.80 0.22; H -2.54 0.16 -0.22; H -1.99 0.92 1.29; H -1.81 1.79 -0.25; C 1.62 1.13 0.40; H 2.68 0.99 0.16; H 1.34 2.08 -0.08; H 1.58 1.25 1.50; Ti 2.29 -1.16 -0.77; Cl 3.90 -0.11 -1.81; Cl 3.22 -1.53 1.19; Cl 2.48 -3.11 -1.71; Cl 0.59 -0.38 -2.28"}, {"saddle_between": "an intermediate with both the old and the new bonds and the products' complex, by descents in DFT", "imaginary_mode_cm-1": "26i", "enthalpy_over_the_free_reactants_at_298_K_kJ_mol": {"ωB97M-V": 2.4, "PW6B95-D3(BJ)": 2.6, "PBE0-D3(BJ)": 6.1, "r²SCAN-D4": 12.5, "range": "10.1 kJ/mol, of values near zero", "signs": "agree"}, "of_which_zero_point_kJ_mol": 5.4, "entropy_at_298_K_J_mol_K": -174.5, "parting": ["Ga–C 2.65 Å, order 0.14", "Ti–Cl 2.59 Å, order 0.48"], "forming": ["Ga–Cl 2.25 Å, order 0.72", "Ti–C 2.11 Å, order 1.04"], "charge_on_the_first_reactants_atoms_e": 0.21, "structure_Å": "Ga 0.00 0.00 0.00; C 0.28 -2.45 -0.97; H 1.09 -1.75 -0.67; H -0.11 -2.19 -1.97; H 0.83 -3.40 -1.08; C -1.54 0.52 -1.07; H -1.87 -0.30 -1.73; H -2.38 0.77 -0.41; H -1.29 1.40 -1.69; C 1.82 0.68 0.15; H 2.27 0.85 -0.85; H 1.81 1.64 0.68; H 2.46 -0.02 0.71; Ti -1.24 -3.15 0.31; Cl -0.53 -4.45 1.92; Cl -3.21 -2.17 0.38; Cl -1.75 -4.66 -1.19; Cl -0.48 -1.20 1.84"}], "lowest_complexes_found": [{"what": "the products' complex", "enthalpy_over_the_free_reactants_at_298_K_kJ_mol": {"ωB97M-V": -56.1, "PW6B95-D3(BJ)": -51.1, "PBE0-D3(BJ)": -49.6, "r²SCAN-D4": -41.3, "range": "14.8 kJ/mol, 30% of their mean size", "signs": "agree"}, "entropy_at_298_K_J_mol_K": -153.9, "parting": ["Ga–C 4.32 Å, order 0.00", "Ti–Cl 2.48 Å, order 0.61"], "forming": ["Ga–Cl 2.34 Å, order 0.52", "Ti–C 2.03 Å, order 1.21"], "other_bonds_between_the_two": ["Ga–Cl 2.38 Å, order 0.47"], "charge_on_the_first_reactants_atoms_e": 0.13}, {"what": "an intermediate with both the old and the new bonds", "enthalpy_over_the_free_reactants_at_298_K_kJ_mol": {"ωB97M-V": 7.3, "PW6B95-D3(BJ)": -5.4, "PBE0-D3(BJ)": 0.3, "r²SCAN-D4": 1.8, "range": "12.7 kJ/mol, of values near zero", "signs": "differ"}, "entropy_at_298_K_J_mol_K": -172.8, "parting": ["Ga–C 2.07 Å, order 0.63", "Ti–Cl 2.40 Å, order 0.74"], "forming": ["Ga–Cl 2.38 Å, order 0.44", "Ti–C 2.44 Å, order 0.53"], "other_bonds_between_the_two": ["Ga–Ti 2.73 Å, order 0.21", "C–Ti 2.94 Å, order 0.17"], "charge_on_the_first_reactants_atoms_e": 0.12}]}], "rates": {"°C": [100, 200, 300, 400], "log10_rate_constant_cm3_per_molecule_and_s": {"ωB97M-V": [-17.6, -17.2, -16.8, -16.6], "PW6B95-D3(BJ)": [-16.1, -15.9, -15.8, -15.7], "PBE0-D3(BJ)": [-16.8, -16.5, -16.3, -16.1], "r²SCAN-D4": [-17.4, -16.9, -16.6, -16.3], "range": [1.5, 1.3, 1.0, 0.9]}, "ωB97M-V_log10_chance_per_collision": [-8.0, -7.6, -7.3, -7.1], "ωB97M-V_limited_at_300_°C_by": "a saddle", "ωB97M-V_tunnelling_factor_at_the_highest_saddle": [1.0, 1.0, 1.0, 1.0]}, "doubts": ["Some of these results are doubtful; see the notes after them."], "notes_on_the_results": {"doubts": ["DFT didn't confirm the potential's lowest saddle for a stage of the singlet path, so the one given is from its next, which was up to 39 kJ/mol higher."]}, "run_times": ["search over shapes, conformers and spins, with the learned potential OrbMol-v2, 4 runs (5 to 13 atoms): 18 to 24 s each on 4 vCPUs (Intel Xeon).", "ωB97X-D3(BJ) relaxations and vibrations, and single points in four functionals, in PySCF, 2 runs (10 to 13 atoms): 248 to 341 s each on 4 vCPUs (Intel Xeon).", "ωB97X-D3(BJ) relaxations and vibrations, and single points in four functionals, in PySCF, 2 runs (5 to 8 atoms): 186 to 237 s each on 8 vCPUs (AMD EPYC).", "search for a reaction's path, with the learned potential OrbMol-v2, 2 runs (18 atoms): 534 to 565 s each on 16 vCPUs (AMD EPYC).", "ωB97X-D3(BJ) saddle search and vibrations, and single points in four functionals, in PySCF, 2 runs (18 atoms): 1,861 to 6,331 s each on 16 vCPUs (AMD EPYC).", "ωB97X-D3(BJ) relaxation of a complex, its vibrations, and single points in four functionals, in PySCF, 2 runs (18 atoms): 1,719 to 2,333 s each on 16 vCPUs (AMD EPYC).", "CCSD(T) in a triple-zeta basis, and MP2 in that and a quadruple-zeta one, in PySCF, 4 runs (5 to 13 atoms): 296 to 796 s each on 8 vCPUs (AMD EPYC, Intel Xeon)."]}